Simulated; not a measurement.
{"film": "amorphous In–Ga oxide (In:Ga = 1:2)", "defect": "an added N₂ molecule", "series": "N₂ molecules in amorphous In–Ga oxide (In:Ga = 1:2), from site to site", "method": "Plane-wave PAW DFT in our DFT code, at the one k-point (¼, ¼, ¼) and at the film's own fixed lattice. r²SCAN found the structures, with the middle of a smooth cutoff at 330 eV in the searches and then at 540 eV. HSE06, DD-PBE0 and HISS are single points at those structures, at 510 eV. DD-PBE0 has 1/ε∞ = 0.284 of exact exchange, by the film's calculated ε∞, and HISS is a double range-separated hybrid. An even number of electrons was relaxed without spin, and then tested for a lower magnetic state in r²SCAN, but not in the hybrids. \"HSE06, relaxed\" is no single point, but has each structure converged again in HSE06. At each charge DFT relaxed starting structures about the site. Where a first round of those gave a form of the wanted sort, with an even number of electrons, a learned potential proposed more. The lowest form of that sort was taken, which needn't be the lowest in the cell. Where hops were searched, it then settled, step by step, into any lower minimum that it reaches with its charge kept, either over less than 0.2 eV or, if that minimum is no hop away, by a way no higher than its lowest hop. The film wasn't annealed about it. Only whole, neutral N₂ was searched. The first starts lay within about 3.5 Å of the chosen O, and were followed wherever they relaxed to. No dispersion correction was added, which would lower a molecule's energy in the film. Its turning and rattling are treated as harmonic vibrations, which is crude in a wide void. A hop moves the defect by over 1.5 Å, or changes which anions are bonded to each other. It keeps its charge all the way, and in r²SCAN has a barrier back of at least 0.15 eV. Ways on which the charge leaves for a band weren't aimed at, and don't count. A hop may only cross the void that it's in, and leaving that can take several times as much, so the lowest doesn't show how mobile it is. It starts beside its cell's widest void, so the barriers to leaving that are probably higher than those between narrower places. A hop's barrier is r²SCAN's highest saddle over the start, with no zero-point energy or correction for images. Where it has several, those within 0.1 eV of that one were tested too, and some lower ones, as where its prefactor is large. Its rate adds the waiting time over any of them that lengthens the wait by a quarter or more in some method. An untested one may still be the slowest. A rate is along that one way, and counts no time in any minimum but the start. A hop's end may fall further. A single hop may be undone, so these aren't the activation energies of diffusion. Climbing-image nudged elastic bands (NEBs) ran towards the likeliest neighbouring minima. A saddle was sought at each hump, and any that converged was relaxed down both sides, until saddles, or NEBs with no hump, joined the two ends, or a few rounds had run. The lowest hops found are given, with each sort of end in turn. Rates are from harmonic transition-state theory with quantum modes and no thermal expansion, times Skodje and Truhlar's tunnelling factor for a parabolic barrier. A prefactor is one saddle's rate divided by exp(−barrier/kT), so it includes the zero-point energy, which the barrier leaves out. Every method's rate has r²SCAN's prefactor, in which any other mode within 15 cm⁻¹ of zero counts as 15. The modes are the whole cell's, at the lower cutoff. Structures and charges are r²SCAN's. A way that was still unjoined after a few rounds of NEBs was dropped, unless those put it under every joined hop, in which case more were run. In, Ga and Zn count as bonded to O, F or N within 2.65, 2.35 and 2.5 Å, and to Cl within 0.35 more. Two anions are bonded within 2.1 Å, or 2.3 with Cl. A metal's count of O leaves out an added O₂. Its bond to O is broken or made if it passes that length by 0.15 Å on both sides.", "film's_making": "The film is modelled by 8 cubic, periodic and stoichiometric cells of 180 atoms, with no surface and no hydrogen of their own. A learned potential cooled each from a melt, at 10 K/ps from 1,900 to 700 K, at no pressure. r²SCAN relaxed the cells to zero pressure, though a cube keeps a shear stress of about 1 GPa, and aged them: it put a vacancy (neutral, and +2) or a proton at each O, or a hydride beside each metal atom, relaxed, undid that and relaxed again, and kept any form that was over 0.04 eV lower with no O–O or metal–metal bond. A wider search can still find lower ones. A sputtered or ALD film isn't made so, and its structure may differ.", "known_errors": "At 14 sites of seven such defects in two compositions, r²SCAN's search was repeated with about twice the starts and paths. Two, of F and Cl in an O's place, found lower starts and hadn't ended. Of the others' 14 lowest barriers, eight stayed within 0.05 eV, and six fell, by 3 to 23%, so a lower hop is often missed. Converged again in cells four times as large, in r²SCAN at the lower cutoff, 13 barriers moved by 0.06 eV (root mean square; 4% of their mean), and one of them by about 20%. Another, which moves 26 atoms, didn't converge there. At the same structures, 94 r²SCAN barriers, none of them O₂'s, differed in VASP by 0.05 eV (root mean square; 4% of their mean), and the oxide ion's by 9%. Against the RPA at the same structures, 131 barriers of F, Cl, N₂ and the oxide ion differed by 8% in r²SCAN, 4% in HSE06, 5% in DD-PBE0 and 14% in HISS (root mean squares, over their mean of 1.3 eV). These defects' prefactors weren't tested, and nor was the harmonic approximation.", "lab_check": "We know of no measured barrier or rate that is surely this defect's, so these values are unchecked.", "cell": {"atoms": "In24 Ga48 O108", "side_Å": 13.1, "film's_density_g/cm³": 5.82}, "site": "cell 4, site 116, an O that was chosen beside its cell's widest void", "charges": [{"charge": "0", "start": {"it_is": "an N₂ molecule", "bonds": ["N–N at 1.095 Å"], "its_anions": [{"atom": "N", "its_metals_(and_how_many_O_each_has)": "none", "Bader_charge_e": -0.08}, {"atom": "N", "its_metals_(and_how_many_O_each_has)": "none", "Bader_charge_e": -0.02}]}, "search": "12 relaxations at neighbouring places, 12 NEBs and 7 saddles, some of which may be the same", "hops": [{"hop": "N₂ moves to another place", "its_move_Å": 3.23, "saddles_on_the_way": 3, "film's_change": {"furthest_move": "N by 3.81 Å", "move_over_0.5_Å": "2 N, 9 O, 4 Ga and 1 In", "bonds_broken": "4 Ga–O", "bonds_made": "4 Ga–O"}, "saddle": {"its_unstable_mode_moves_most": "Ga", "bonds": ["N–N at 1.094 Å"], "its_anions": [{"atom": "N", "its_metals_(and_how_many_O_each_has)": "In at 2.33 Å (5 O)", "Bader_charge_e": -0.15}, {"atom": "N", "its_metals_(and_how_many_O_each_has)": "none", "Bader_charge_e": 0.04}], "moving_O's_metals": "Ga at 1.85 Å (5 O), Ga at 1.90 Å (5 O), Ga at 2.17 Å (5 O)", "atoms_within_3.5_Å_of_the_moving_O_xyz": "O 0.00 0.00 0.00; Ga -0.12 1.81 -0.37; Ga -1.14 -1.49 0.35; Ga 1.86 0.42 1.05; Ga 1.48 -1.50 -1.25; O 2.02 -1.38 0.54; O 1.29 2.18 0.96; O -2.54 -0.48 1.12; O 1.47 1.81 -1.58; O 0.11 -2.83 -0.31; O 0.02 -1.67 -2.42; O -1.43 2.53 1.00; O -0.70 -2.11 2.14; O -1.10 2.41 -1.88; Ga -2.52 1.28 1.85; O 1.84 -0.07 2.91", "imaginary_wavenumber_cm⁻¹": 74}, "end": {"it_is": "an N₂ molecule", "bonds": ["N–N at 1.095 Å"], "its_anions": [{"atom": "N", "its_metals_(and_how_many_O_each_has)": "In at 2.29 Å (5 O)", "Bader_charge_e": -0.17}, {"atom": "N", "its_metals_(and_how_many_O_each_has)": "none", "Bader_charge_e": 0.06}]}, "end_over_the_start_eV": {"r²SCAN": 1.83, "HSE06": 1.94, "DD-PBE0": 1.96, "HISS": 2.07, "HSE06, relaxed": 1.93}, "barrier_eV": {"r²SCAN": 2.04, "HSE06": 2.18, "DD-PBE0": 2.24, "HISS": 2.45, "HSE06, relaxed": 2.18}, "barrier's_range_across_methods": {"eV": 0.4, "percent_of_their_mean": 18}, "zero-point_change_eV": -0.04, "rates": {"100 °C": {"prefactor_THz": 9.7, "log10_of_the_rate_per_second": {"r²SCAN": -14.6, "HSE06": -16.5, "DD-PBE0": -17.2, "HISS": -20.1, "HSE06, relaxed": -16.5}, "range_in_decades": 5.5}, "250 °C": {"prefactor_THz": 7.9, "log10_of_the_rate_per_second": {"r²SCAN": -6.8, "HSE06": -8.1, "DD-PBE0": -8.6, "HISS": -10.7, "HSE06, relaxed": -8.1}, "range_in_decades": 3.9}, "400 °C": {"prefactor_THz": 7.3, "log10_of_the_rate_per_second": {"r²SCAN": -2.4, "HSE06": -3.5, "DD-PBE0": -3.9, "HISS": -5.5, "HSE06, relaxed": -3.5}, "range_in_decades": 3.0}}, "notes": ["Much of the cell rearranges on the way, so its barrier and prefactor may depend strongly on the cell's size."]}], "barriers_of_the_other_hops_that_were_found,_in_r²SCAN_at_the_lower_cutoff_eV": [3.15, 3.95]}], "note_on_the_runs": "A run of rough relaxations has up to four, with the time of all and the steps of the longest.", "run_times": ["rough r²SCAN relaxations of a search, in our DFT code, 3 runs (182 atoms): 1,147 to 1,435 s each on 4 vCPUs (AMD EPYC 9755, Intel Xeon).", "rough r²SCAN bands, with their saddles and descents, in our DFT code, 12 runs (182 atoms): 516 to 3,024 s each on 4 vCPUs (AMD EPYC, AMD EPYC 9755, Intel Xeon).", "r²SCAN saddle search and single point, in our DFT code (182 atoms): 362 s on 8 vCPUs (AMD EPYC 9755).", "single points in HSE06, DD-PBE0, HISS, with the search for lower states, in our DFT code, 2 runs (182 atoms): 40 to 41 s each on one H100.", "HSE06 saddle search and single point, in our DFT code (182 atoms): 31 s on one H100.", "r²SCAN relaxation and single point, in our DFT code (182 atoms): 228 s on 8 vCPUs (AMD EPYC).", "HSE06 relaxation and single point, in our DFT code (182 atoms): 27 s on one H100.", "the whole cell's rough r²SCAN force constants, by finite differences, in our DFT code, 2 runs (182 atoms): 252 to 289 s each on one H100."]}